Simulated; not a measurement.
{"formula": "Fr2ZrTe3O12", "space_group": "R-3m", "property": "effective masses", "method": {"name": "r²SCAN without spin–orbit coupling or phonons, as the bare bands' conductivity masses, averaged over each edge's carriers at 300 K", "program": "The DFT code and BoltzTraP2 26.3.1", "known_error": "In our tests against HSE06 with spin–orbit coupling, r²SCAN's mean masses were 8% off for the electrons of 12 semiconductors and 13% off for the holes of nine, which were mostly too light."}, "notes": ["A carrier's mass is the harmonic mean over directions.", "The distance to the next band is the least at one k-point, among the states within 0.1 eV of the edge.", "Coordinates of k are in the reciprocal axes of the conventional cell.", "The remaining notes are on the crystal's structure and ground state.", "Nearly all the compounds of Fr from which the hull is built are copies of like elements' compounds, so a missing competing phase is likelier than usual.", "The gap in r²SCAN is typically 20 to 30% too narrow, by our tests."], "values": {"electron_mass_mₑ": 0.49, "electron_masses_by_direction_mₑ": {"in the ab plane": 0.5, "along c": 0.46}, "electron_density_of_states_mass_mₑ": 0.47, "effective_density_of_conduction_states_at_300_K_per_cm3": 8.2e+18, "conduction_bottom_at": "Γ", "distance_to_the_next_conduction_band_eV": 2.85, "hole_mass_mₑ": 2.9, "hole_masses_by_direction_mₑ": {"in the ab plane": 6.0, "along c": 1.4}, "hole_density_of_states_mass_mₑ": 8.2, "effective_density_of_valence_states_at_300_K_per_cm3": 5.9e+20, "valence_top_at": "near k = (0.14, 0.06, 1.46)", "distance_to_the_next_valence_band_eV": 0.0}, "structure": {"cell": {"a": 7.274, "c": 18.352}, "sites": [["Fr", "6c", 0, 0, 0.3739], ["Zr", "3a", 0, 0, 0], ["Te", "9d", 0.5, 0, 0.5], ["O", "18h", 0.13, 0.87, 0.1878], ["O", "18h", 0.1327, 0.8673, 0.9327]], "relaxed_in": "r²SCAN", "starting_structure": "a guess, made by putting other elements into another crystal's structure, with its cell estimated from like compounds, by learned potentials and a fit to DFT's volumes"}, "ground_state": {"method": "r²SCAN", "program": "dft", "energy_above_hull_meV_per_atom": 0, "magnetic_order": "none"}, "run_times": {"this_property": ["r²SCAN single point with band energies, 3 runs (18 atoms, 50 k-points): from 24 s (bands at 10 k-points) to 48 s (bands at 32 k-points) on 4 vCPUs (Intel Xeon), summing to 1.9 min.", "r²SCAN single point with band energies, 4 runs (18 atoms, 50 k-points): from 16 s (bands at 196 k-points) to 56 s (bands at 320 k-points) on 16 vCPUs, summing to 2.2 min.", "BoltzTraP2, band interpolation and Boltzmann transport (18 atoms, 6 bands, 452 irreducible k-points): 12 s on 4 vCPUs (AMD EPYC).", "Together these used 44 vCPU-minutes."]}}